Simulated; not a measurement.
{"formula": "RaErAgTe3", "space_group": "Cmcm", "property": "effective masses", "method": {"name": "r²SCAN+rVV10 without spin–orbit coupling or phonons, as the bare bands' conductivity masses, averaged over each edge's carriers at 300 K", "program": "Our DFT code and BoltzTraP2 26.3.1", "known_error": "We have no test with 4f electrons in the core, and in our tests against HSE06 with spin–orbit coupling, r²SCAN's mean masses were 8% off for the electrons of 12 semiconductors and 13% off for the holes of nine, which were mostly too light."}, "notes": ["A carrier's mass is the harmonic mean over directions.", "The distance to the next band is the least at one k-point, among the states within 0.1 eV of the edge.", "Spin–orbit coupling on its heavy atoms can change the masses markedly.", "Real 4f levels, which are left out, can lie within the gap, and then take the place of a band edge.", "Coordinates of k are in the reciprocal axes of the conventional cell.", "The remaining notes are on the crystal's structure and ground state.", "Nearly all the compounds of Ra from which the hull is built are copies of like elements' compounds, so a missing competing phase is likelier than usual.", "Er is calculated as trivalent, with its 4f electrons held in the core, so their moment and levels are left out. Its PAW file is pslibrary's, regenerated with an added f projector that was set by agreement with VASP.", "r²SCAN+rVV10 puts Cu's and Ag's filled d levels too high, so such a compound's gap is typically 0.6 to 1.1 eV too narrow, and can close.", "With spin–orbit coupling a gap in r²SCAN+rVV10 is usually too narrow, so it needn't be nearer the real one than the gap without.", "The ground state's values with spin–orbit coupling are our DFT code's without it, plus the changes that VASP finds in r²SCAN, since our DFT code can't add it with our PAW files that hold 4f electrons in the core."], "caution": "The crystal's structure or ground state is in some doubt; see the notes after the results.", "structure": {"cell": {"a": 4.52, "b": 15.19, "c": 11.413}, "sites": [["Ag", "4c", 0, 0.4658, 0.25], ["Ra", "4c", 0, 0.7539, 0.25], ["Er", "4a", 0, 0, 0], ["Te", "4c", 0, 0.074, 0.25], ["Te", "8f", 0, 0.3647, 0.0466]], "relaxed_in": "r²SCAN+rVV10", "starting_structure": "a guess, made by putting other elements into another crystal's structure, with its cell estimated from like compounds, by learned potentials and a fit to DFT's volumes"}, "values": {"electron_mass_mₑ": 0.51, "electron_masses_by_direction_mₑ": {"along a": 0.29, "along b": 0.79, "along c": 0.93}, "electron_density_of_states_mass_mₑ": 0.58, "effective_density_of_conduction_states_at_300_K_per_cm3": 1.1e+19, "conduction_bottom_at": "zone-boundary point k = (0, 1, 0)", "distance_to_the_next_conduction_band_eV": 0.29, "hole_mass_mₑ": 0.44, "hole_masses_by_direction_mₑ": {"along a": 0.24, "along c": 0.65, "along b": 0.87}, "hole_density_of_states_mass_mₑ": 0.49, "effective_density_of_valence_states_at_300_K_per_cm3": 8.5e+18, "valence_top_at": "Γ", "distance_to_the_next_valence_band_eV": 0.02}, "ground_state": {"method": "r²SCAN+rVV10", "program": "our DFT code", "energy_above_hull_meV_per_atom": 0, "magnetic_order_without_4f_moments": "none"}, "notes_on_the_results": {"notes": ["The remaining notes are on the crystal's structure and ground state.", "The ground state's band edges weren't searched for again with spin–orbit coupling, so its gap with that may be too wide."]}, "run_times": {"this_property": ["Our DFT code, r²SCAN+rVV10 single point with band energies, 6 runs (12 atoms, 24 k-points): from 16 s (bands at 34 k-points) to 43 s (bands at 320 k-points) on 16 vCPUs (AMD EPYC), summing to 3.4 min.", "BoltzTraP2, band interpolation and Boltzmann transport (12 atoms, 6 bands, 609 irreducible k-points): 14 s on 4 vCPUs (AMD EPYC).", "Together these used 55 vCPU-minutes."]}}